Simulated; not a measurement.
{"material": "Pnma AlO₂H(100) on P2₁/c La₂SiO₅(010)", "family": "junctions of semiconductors and insulators", "design": {"substrate": "La2SiO5", "film": "AlO2H", "fit": 1}, "method": "One abrupt interface between two stoichiometric slabs in vacuum, at 0 K, with the film strained to the substrate. Indices are on the axes of each space group's standard setting. Each crystal was relaxed beforehand in r²SCAN+rVV10 in VASP. The learned potential PET-MAD ranked its faces and endings, and with D3 chose the arrangement, and but for magnetic metals and some other magnets set the film's thinning and inner displacements and each slab's far face, which DFT holds as they are. r²SCAN+rVV10 in our DFT code (PAW, 480 eV, dipole correction) relaxed up to 6 Å on each side of the interface, and the same atoms of each slab alone, for up to three pairs of endings. The values are those of the pair with the highest work of separation less the cost of its two cuts, which is the potential's less what the bare slabs gain in DFT. Band edges are those of the unstrained bulk crystals in HSE06, plus any spin–orbit shift from r²SCAN in VASP, lined up by the atoms' potentials in each slab's middle, and followed to the interface along any field there.", "check_against_measurements": {"summary": "The valence offsets were compared with published measurements on 103 pairs, whatever face was measured, and the conduction offsets on 40, many of them derived from measured gaps. They were 0.91 and 0.93 eV off (root mean square). Half of the valence offsets were within 0.38 eV, but 19 missed by over 1 eV, and the worst by 3.9 eV. Sorted afterwards, those with a face that is said to be made neutral by a partly filled plane, or with a warning of a field, did no better than predicting no change, and those with a gap of over 6 eV were about 1.2 eV off. The work and the dipole are unchecked. About a fifth of the library was added after this comparison: most of its magnets, ordered alloys and semimetals, every crystal of over 24 atoms, and those with Pr, Nd or a noble gas.", "properties": {"valence offset": {"bar": "missed, with a mean error in a change of 0.92 eV, against a bar of 0.35 and 1.76 for predicting no change", "least_change_taken_as_resolved": "0.95 eV"}, "conduction offset": {"bar": "missed, with a mean error in a change of 0.70 eV, against a bar of 0.35 and 1.42 for predicting no change", "least_change_taken_as_resolved": "0.95 eV"}}}, "warnings": ["Only those faces of La₂SiO₅ that have small cells were tried, so it may have one of lower energy.", "Nothing tests how far the two crystals would react in time, or whether this interface could be grown. Other faces, endings or oxygen contents can give very different values."], "caution": "Some of these results are doubtful; see the notes after them.", "substrate": {"formula": "La2SiO5", "space_group": "P2_1/c", "lattice_lengths_A": [9.279, 7.502, 7.012], "face": "(010)", "cells_in_the_ending": 1, "outer_planes_before_relaxing": "O, La₂O₂ at 0.8 Å, SiO at 1.3 Å, O at 1.6 Å", "on_the_relaxed_bare_face": "each element's outermost atom lies at a depth of 0.0 Å for O, 0.9 Å for La and 1.2 Å for Si", "hse06_gap_eV": 6.24, "r2scan_rvv10_gap_without_spin_orbit_coupling_eV": 5.07, "spin_orbit_coupling_included": true, "bare_ionisation_energy_eV": 6.88, "bare_electron_affinity_eV": 0.64}, "film": {"formula": "AlO2H", "space_group": "Pnma", "lattice_lengths_A": [9.377, 2.834, 4.359], "face": "(100)", "cells_in_the_ending": 1, "outer_planes_before_relaxing": "O, H at 0.3 Å, Al at 0.8 Å, O at 1.4 Å", "on_the_relaxed_bare_face": "each element's outermost atom lies at a depth of 0.0 Å for H, 0.4 Å for O and 1.4 Å for Al", "note": "The lattice lengths are the unstrained crystal's, and the bare levels the strained film's.", "hse06_gap_eV": 7.85, "r2scan_rvv10_gap_without_spin_orbit_coupling_eV": 6.74, "spin_orbit_coupling_included": false, "bare_ionisation_energy_eV": 7.85, "bare_electron_affinity_eV": -0.0}, "fit": "5 cells of AlO₂H(100) on 1 of La₂SiO₅(010), with [021] along [001], in 61.7 Å² and 240 atoms; the film is strained by +1.8% and −2.0% in the plane and +0.2% along its normal", "values": {"valence_offset_eV": -0.06, "conduction_offset_eV": 1.55, "work_of_separation_J_per_m2": 0.82, "shortest_distance_across_A": 1.74, "interface_dipole_eV": 0.91, "alignment": "between types I and II, as the two valence edges are nearly level"}, "standard_errors": {}, "definitions": {"valence_offset_eV": "The film's valence edge less the substrate's.", "conduction_offset_eV": "The film's conduction edge less the substrate's.", "work_of_separation_J_per_m2": "The energy to part the interface into two relaxed slabs, with the film still strained.", "shortest_distance_across_A": "The shortest distance between an atom of the substrate and one of the film.", "interface_dipole_eV": "How far joining raises the film's levels against the substrate's, from where a common vacuum level puts them."}, "search": ["the learned potential PET-MAD, with D3's dispersion, relaxed 32 placings, and has a work of separation of 0.86 J/m² for this one", "La₂SiO₅ ends, before relaxing and in one cell of its face, in O, La₂O₂ at 0.8 Å, SiO at 1.3 Å, O at 1.6 Å", "AlO₂H ends, before relaxing and in one cell of its face, in O, H at 0.3 Å, Al at 0.8 Å, O at 1.4 Å"], "other_endings": [], "bonding": "shortest distance across 1.74 Å (H–O, the film's atom first); contacts within 1.17 times their covalent radii and 0.7 Å of both atoms' shortest: Al–O 1.6 per nm² at 1.90 Å, O–La 6.5 per nm² at 2.58–2.93 Å", "structure": {"cell_A": [[7.012, 0.0, 0.0], [-2.962, 8.794, 0.0], [0.0, 0.0, 51.2]], "symbols": "O La O O La Si O O O O Si La O O La O O La O O La Si O O O O Si La O O La O O La O O La Si O O O O Si La O O La O O La O O La Si O O O O Si La O O La O O La O O La Si O O O O Si La O O La O O H Al O O Al H O O H Al O O Al H O O H Al O O Al H O O H Al O O Al H O O H Al O O Al H O O H Al O O Al H O O H Al O O Al H O O H Al O O Al H O O H Al O O Al H O O H Al O O Al H O O H Al O O Al H O O H Al O O Al H O O H Al O O Al H O O H Al O O Al H O O H Al O O Al H O O H Al O O Al H O O H Al O O Al H O O H Al O O Al H O O H Al O O Al H O O H Al O O Al H O", "substrate_atoms": 80, "positions_from_the_learned_potential_A": [[-0.28, 3.74, 6.66], [0.92, 5.48, 7.71], [-0.18, 1.08, 7.45], [1.03, 7.81, 7.46], [-1.1, 8.63, 7.51], [-0.38, 2.65, 7.82], [-1.25, 6.3, 7.89], [3.27, 5.42, 8.25], [0.81, 3.13, 8.87], [5.29, 2.62, 8.82], [4.55, 6.11, 8.96], [5.16, 0.14, 9.14], [2.8, 0.94, 9.26], [4.35, 7.7, 9.38], [3.1, 3.39, 9.66], [4.91, 5.21, 10.26], [1.33, 5.25, 10.3], [-0.47, 3.4, 11.02], [0.95, 7.77, 11.16], [6.35, 1.0, 11.18], [1.57, 0.08, 11.21], [1.12, 6.2, 11.58], [1.72, 2.57, 11.63], [4.19, 3.19, 11.9], [-0.13, 5.59, 12.44], [2.35, 6.22, 12.69], [2.91, 2.63, 12.74], [2.44, 8.69, 13.09], [-2.3, 7.8, 13.11], [3.11, 1.05, 13.15], [4.55, 5.37, 13.31], [2.68, 3.58, 14.01], [-0.83, 3.58, 14.05], [1.04, 5.37, 14.75], [6.62, 1.05, 14.91], [1.2, 7.8, 14.96], [-1.06, 8.69, 14.97], [-0.59, 2.63, 15.32], [-1.16, 6.22, 15.38], [3.38, 5.59, 15.63], [0.67, 3.2, 16.19], [5.21, 2.58, 16.44], [4.64, 6.17, 16.49], [5.11, 0.1, 16.84], [2.85, 0.99, 16.86], [-2.57, 7.74, 16.9], [3.01, 3.42, 17.06], [4.88, 5.21, 17.76], [1.37, 5.21, 17.8], [-0.5, 3.42, 18.5], [0.94, 7.74, 18.67], [6.35, 0.99, 18.71], [1.61, 0.1, 18.72], [1.13, 6.17, 19.07], [1.7, 2.58, 19.13], [4.18, 3.2, 19.38], [-0.15, 5.62, 19.91], [2.34, 6.21, 20.18], [2.93, 2.6, 20.24], [2.46, 8.7, 20.61], [-2.3, 7.76, 20.63], [3.11, 1.03, 20.65], [4.52, 5.36, 20.83], [2.72, 3.55, 21.51], [-0.81, 3.59, 21.47], [0.96, 5.38, 22.17], [-0.31, 1.11, 22.38], [1.21, 7.81, 22.48], [-1.1, 8.65, 22.6], [-0.52, 2.7, 22.79], [-1.25, 6.09, 23.09], [3.25, 5.6, 23.06], [0.77, 3.35, 23.54], [5.22, 2.58, 23.8], [4.41, 6.22, 24.04], [5.13, 0.18, 24.26], [2.96, 0.97, 24.34], [4.29, 7.82, 24.23], [3.06, 3.3, 24.24], [4.12, 5.47, 25.43], [-0.35, 7.06, 44.5], [-0.94, 7.82, 44.54], [6.38, 0.31, 43.49], [1.17, 0.28, 43.09], [-1.63, 6.47, 42.05], [-1.18, 8.21, 41.58], [6.48, 0.15, 41.05], [4.07, 8.18, 40.73], [-0.76, 7.7, 39.71], [-0.22, 6.92, 39.37], [-2.53, 7.67, 38.87], [0.88, 0.61, 38.36], [-1.89, 6.78, 37.37], [-0.12, 6.8, 36.86], [-2.61, 7.81, 36.36], [3.85, 8.58, 36.03], [-0.54, 7.3, 35.01], [-1.08, 8.08, 34.68], [6.4, 0.29, 34.17], [1.16, 0.32, 33.67], [-1.62, 6.48, 32.67], [-1.17, 8.21, 32.16], [6.5, 0.17, 31.67], [4.08, 8.19, 31.33], [-0.76, 7.69, 30.3], [-0.17, 6.95, 29.98], [-2.48, 7.63, 29.41], [0.9, 0.6, 28.95], [-1.87, 6.8, 27.88], [-0.09, 6.77, 27.53], [4.16, 8.27, 26.1], [6.55, 0.16, 26.49], [0.02, 1.78, 44.5], [-0.56, 2.55, 44.54], [3.8, 3.82, 43.49], [5.59, 3.8, 43.09], [5.76, 1.2, 42.05], [-0.81, 2.93, 41.58], [3.89, 3.66, 41.05], [4.45, 2.9, 40.73], [-0.39, 2.42, 39.71], [0.15, 1.65, 39.37], [4.86, 2.39, 38.87], [5.3, 4.13, 38.36], [5.5, 1.5, 37.37], [0.25, 1.52, 36.86], [4.77, 2.53, 36.36], [4.23, 3.31, 36.03], [-0.17, 2.03, 35.01], [-0.71, 2.8, 34.68], [3.81, 3.81, 34.17], [5.58, 3.83, 33.67], [5.77, 1.2, 32.67], [-0.8, 2.94, 32.16], [3.91, 3.68, 31.67], [4.45, 2.91, 31.33], [-0.4, 2.44, 30.32], [0.16, 1.68, 30.01], [4.86, 2.45, 29.49], [5.29, 4.15, 28.9], [5.48, 1.54, 28.0], [0.26, 1.55, 27.57], [4.62, 2.52, 26.96], [4.05, 3.24, 26.6], [4.45, 5.3, 44.5], [3.86, 6.07, 44.54], [1.21, 7.34, 43.49], [3.01, 7.32, 43.09], [3.17, 4.71, 42.05], [3.62, 6.45, 41.58], [1.3, 7.18, 41.05], [1.86, 6.42, 40.73], [4.04, 5.94, 39.71], [4.58, 5.17, 39.37], [2.27, 5.91, 38.87], [2.72, 7.64, 38.36], [2.91, 5.02, 37.37], [4.68, 5.04, 36.86], [2.19, 6.05, 36.36], [1.64, 6.82, 36.03], [4.26, 5.54, 35.01], [3.72, 6.32, 34.68], [1.23, 7.33, 34.17], [3.0, 7.35, 33.67], [3.18, 4.72, 32.67], [3.63, 6.46, 32.16], [1.33, 7.2, 31.67], [1.86, 6.43, 31.33], [4.06, 5.93, 30.26], [4.6, 5.17, 29.85], [2.33, 5.88, 29.44], [2.76, 7.62, 28.96], [2.9, 5.0, 27.9], [4.67, 5.08, 27.22], [2.12, 6.46, 26.32], [1.51, 7.21, 26.4], [4.82, 0.02, 44.5], [4.24, 0.79, 44.54], [1.58, 2.06, 43.49], [3.38, 2.04, 43.09], [0.58, 8.23, 42.05], [3.99, 1.17, 41.58], [1.68, 1.9, 41.05], [2.24, 1.14, 40.73], [4.41, 0.66, 39.71], [1.99, 8.68, 39.37], [2.65, 0.63, 38.87], [3.09, 2.37, 38.36], [0.32, 8.53, 37.37], [2.09, 8.56, 36.86], [2.56, 0.77, 36.36], [2.02, 1.55, 36.03], [4.63, 0.27, 35.01], [4.09, 1.04, 34.68], [1.6, 2.05, 34.17], [3.37, 2.08, 33.67], [0.59, 8.24, 32.67], [4.0, 1.18, 32.16], [1.7, 1.92, 31.67], [2.24, 1.15, 31.33], [4.42, 0.66, 30.33], [2.03, 8.7, 30.07], [2.66, 0.61, 29.47], [3.09, 2.34, 29.02], [0.33, 8.53, 27.99], [2.1, 8.56, 27.64], [2.16, 1.32, 25.84], [1.7, 1.96, 26.44], [2.23, 3.54, 44.5], [1.65, 4.31, 44.54], [-1.0, 5.58, 43.49], [0.79, 5.56, 43.09], [0.96, 2.96, 42.05], [1.4, 4.69, 41.58], [-0.91, 5.42, 41.05], [-0.35, 4.66, 40.73], [1.82, 4.18, 39.71], [2.36, 3.41, 39.37], [0.06, 4.15, 38.87], [0.51, 5.89, 38.36], [0.7, 3.26, 37.37], [2.46, 3.28, 36.86], [-0.03, 4.29, 36.36], [-0.57, 5.07, 36.03], [2.05, 3.78, 35.01], [1.5, 4.56, 34.68], [-0.99, 5.57, 34.17], [0.78, 5.59, 33.67], [0.97, 2.96, 32.67], [1.41, 4.7, 32.16], [-0.89, 5.44, 31.67], [-0.35, 4.67, 31.33], [1.83, 4.19, 30.32], [2.36, 3.41, 30.04], [0.03, 4.2, 29.47], [0.55, 5.91, 28.98], [0.69, 3.28, 28.04], [2.48, 3.25, 27.64], [0.02, 4.48, 26.79], [-0.54, 5.24, 26.57]], "relaxed_positions_A": [[-0.28, 3.74, 6.66], [0.92, 5.48, 7.71], [-0.18, 1.08, 7.45], [1.03, 7.81, 7.46], [-1.1, 8.63, 7.51], [-0.38, 2.65, 7.82], [-1.25, 6.3, 7.89], [3.27, 5.42, 8.25], [0.81, 3.13, 8.87], [5.29, 2.62, 8.82], [4.55, 6.11, 8.96], [5.16, 0.14, 9.14], [2.8, 0.94, 9.26], [4.35, 7.7, 9.38], [3.1, 3.39, 9.66], [4.91, 5.21, 10.26], [1.33, 5.25, 10.3], [-0.47, 3.4, 11.02], [0.95, 7.77, 11.16], [6.35, 1.0, 11.18], [1.57, 0.08, 11.21], [1.12, 6.2, 11.58], [1.72, 2.57, 11.63], [4.19, 3.19, 11.9], [-0.13, 5.59, 12.44], [2.35, 6.22, 12.69], [2.91, 2.63, 12.74], [2.44, 8.69, 13.09], [-2.3, 7.8, 13.11], [3.11, 1.05, 13.15], [4.55, 5.37, 13.31], [2.68, 3.58, 14.01], [-0.83, 3.58, 14.05], [1.04, 5.37, 14.75], [6.62, 1.05, 14.91], [1.2, 7.8, 14.96], [-1.06, 8.69, 14.97], [-0.59, 2.63, 15.32], [-1.16, 6.22, 15.38], [3.38, 5.59, 15.63], [0.67, 3.2, 16.19], [5.21, 2.58, 16.44], [4.64, 6.17, 16.49], [5.11, 0.1, 16.84], [2.85, 0.99, 16.86], [-2.57, 7.74, 16.9], [3.01, 3.42, 17.06], [4.88, 5.21, 17.76], [1.37, 5.21, 17.8], [-0.5, 3.42, 18.5], [0.94, 7.74, 18.67], [6.35, 0.99, 18.71], [1.61, 0.1, 18.72], [1.13, 6.17, 19.07], [1.7, 2.58, 19.13], [4.18, 3.2, 19.38], [-0.15, 5.62, 19.92], [2.34, 6.21, 20.19], [2.92, 2.6, 20.24], [2.45, 8.71, 20.59], [-2.31, 7.77, 20.64], [3.1, 1.04, 20.66], [4.51, 5.36, 20.83], [2.73, 3.56, 21.52], [-0.8, 3.6, 21.48], [0.95, 5.38, 22.16], [-0.33, 1.11, 22.38], [1.19, 7.81, 22.5], [-1.11, 8.64, 22.59], [-0.53, 2.7, 22.8], [-1.26, 6.1, 23.1], [3.24, 5.61, 23.08], [0.76, 3.35, 23.55], [5.22, 2.58, 23.82], [4.41, 6.23, 24.05], [5.11, 0.19, 24.25], [2.96, 0.98, 24.32], [4.28, 7.83, 24.26], [3.07, 3.32, 24.23], [4.13, 5.46, 25.45], [-0.34, 7.05, 44.51], [-0.93, 7.82, 44.54], [6.4, 0.3, 43.5], [1.18, 0.28, 43.09], [-1.61, 6.47, 42.06], [-1.17, 8.2, 41.59], [6.49, 0.14, 41.05], [4.09, 8.17, 40.74], [-0.75, 7.69, 39.71], [-0.21, 6.92, 39.37], [-2.51, 7.67, 38.88], [0.89, 0.6, 38.37], [-1.88, 6.77, 37.38], [-0.11, 6.79, 36.87], [-2.6, 7.8, 36.36], [3.87, 8.58, 36.03], [-0.53, 7.3, 35.02], [-1.07, 8.07, 34.69], [6.41, 0.29, 34.18], [1.17, 0.31, 33.67], [-1.61, 6.48, 32.68], [-1.16, 8.21, 32.17], [6.51, 0.16, 31.68], [4.09, 8.18, 31.33], [-0.75, 7.69, 30.31], [-0.16, 6.95, 30.0], [-2.47, 7.62, 29.4], [0.92, 0.59, 28.95], [-1.85, 6.79, 27.89], [-0.07, 6.76, 27.53], [4.14, 8.31, 26.01], [6.55, 0.17, 26.49], [0.03, 1.77, 44.51], [-0.55, 2.54, 44.54], [3.81, 3.82, 43.5], [5.61, 3.8, 43.09], [5.77, 1.19, 42.06], [-0.8, 2.93, 41.59], [3.9, 3.66, 41.05], [4.46, 2.9, 40.74], [-0.38, 2.42, 39.71], [0.16, 1.64, 39.37], [4.87, 2.39, 38.88], [5.32, 4.12, 38.37], [5.51, 1.49, 37.38], [0.27, 1.52, 36.87], [4.79, 2.53, 36.36], [4.24, 3.3, 36.03], [-0.15, 2.02, 35.02], [-0.7, 2.8, 34.69], [3.83, 3.81, 34.18], [5.6, 3.83, 33.67], [5.78, 1.2, 32.68], [-0.79, 2.93, 32.17], [3.93, 3.68, 31.68], [4.46, 2.91, 31.33], [-0.39, 2.44, 30.33], [0.17, 1.68, 30.02], [4.88, 2.44, 29.49], [5.31, 4.15, 28.92], [5.49, 1.53, 28.02], [0.28, 1.55, 27.56], [4.65, 2.52, 26.97], [4.08, 3.25, 26.61], [4.46, 5.29, 44.51], [3.87, 6.06, 44.54], [1.22, 7.34, 43.5], [3.02, 7.31, 43.09], [3.19, 4.71, 42.06], [3.63, 6.45, 41.59], [1.32, 7.18, 41.05], [1.87, 6.41, 40.74], [4.05, 5.93, 39.71], [4.59, 5.16, 39.37], [2.29, 5.91, 38.88], [2.73, 7.64, 38.37], [2.92, 5.01, 37.38], [4.69, 5.03, 36.87], [2.2, 6.05, 36.36], [1.66, 6.82, 36.03], [4.27, 5.54, 35.02], [3.73, 6.31, 34.69], [1.24, 7.32, 34.18], [3.01, 7.35, 33.67], [3.19, 4.72, 32.68], [3.64, 6.45, 32.17], [1.34, 7.2, 31.68], [1.88, 6.42, 31.33], [4.07, 5.93, 30.28], [4.62, 5.17, 29.87], [2.34, 5.87, 29.43], [2.78, 7.61, 28.96], [2.92, 5.0, 27.91], [4.69, 5.08, 27.22], [2.14, 6.45, 26.32], [1.52, 7.2, 26.41], [4.83, 0.02, 44.51], [4.25, 0.78, 44.54], [1.6, 2.06, 43.5], [3.39, 2.04, 43.09], [0.6, 8.23, 42.06], [4.0, 1.17, 41.59], [1.69, 1.9, 41.05], [2.25, 1.14, 40.74], [4.42, 0.66, 39.71], [2.0, 8.68, 39.37], [2.66, 0.63, 38.88], [3.11, 2.36, 38.37], [0.33, 8.53, 37.38], [2.1, 8.55, 36.87], [2.57, 0.77, 36.36], [2.03, 1.54, 36.03], [4.65, 0.26, 35.02], [4.1, 1.04, 34.69], [1.61, 2.05, 34.18], [3.38, 2.07, 33.67], [0.61, 8.24, 32.68], [4.01, 1.17, 32.17], [1.71, 1.92, 31.68], [2.25, 1.15, 31.33], [4.43, 0.66, 30.34], [2.04, 8.7, 30.08], [2.67, 0.61, 29.47], [3.11, 2.33, 29.03], [0.36, 8.52, 28.0], [2.12, 8.55, 27.63], [2.16, 1.33, 25.83], [1.72, 1.96, 26.45], [2.25, 3.53, 44.51], [1.66, 4.3, 44.54], [-0.99, 5.58, 43.5], [0.81, 5.56, 43.09], [0.97, 2.95, 42.06], [1.42, 4.69, 41.59], [-0.9, 5.42, 41.05], [-0.34, 4.65, 40.74], [1.84, 4.18, 39.71], [2.38, 3.4, 39.37], [0.07, 4.15, 38.88], [0.52, 5.88, 38.37], [0.71, 3.25, 37.38], [2.48, 3.27, 36.87], [-0.01, 4.29, 36.36], [-0.56, 5.06, 36.03], [2.06, 3.78, 35.02], [1.52, 4.56, 34.69], [-0.97, 5.57, 34.18], [0.8, 5.59, 33.67], [0.98, 2.96, 32.68], [1.43, 4.69, 32.17], [-0.87, 5.44, 31.68], [-0.34, 4.67, 31.33], [1.84, 4.19, 30.33], [2.37, 3.4, 30.05], [0.04, 4.19, 29.47], [0.57, 5.9, 28.99], [0.71, 3.27, 28.05], [2.49, 3.25, 27.63], [0.04, 4.46, 26.8], [-0.51, 5.22, 26.56]], "largest_force_eV_per_A": 0.196}, "notes_on_the_results": {"warnings": ["The joined cell has rearranged, moving an atom of H in AlO₂H by 1.3 Å, and another search could end elsewhere."]}, "run_times": ["structure search with the learned potential PET-MAD and D3 (240 atoms): 859 s on 16 vCPUs (Intel Xeon).", "r²SCAN+rVV10 potentials and edges of a bulk crystal in our DFT code, 2 runs (16 to 32 atoms): 8 to 19 s each on 16 vCPUs (AMD EPYC, Intel Xeon).", "HSE06 band edges of a bulk crystal in our DFT code (32 atoms): 12 s on 60 vCPUs (AMD EPYC).", "HSE06 band edges of a bulk crystal in our DFT code (16 atoms): 5 s on 16 vCPUs (AMD EPYC).", "r²SCAN+rVV10 relaxation of a slab in our DFT code, 3 runs (80 to 240 atoms): 73 to 1,107 s each on 16 vCPUs (AMD EPYC, Intel Xeon).", "r²SCAN+rVV10 single point of a slab in our DFT code, 3 runs (80 to 240 atoms): 88 to 466 s each on 16 vCPUs (Intel Xeon)."]}